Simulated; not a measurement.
{"series": "Adsorption of the compounds SiX4 on Si(100)-(2×1), with one OH and one H on each dimer, and every OH on the same side of the row", "what_changes": "the ligands", "about": "These values are gathered from the members' own records, and the series may have further members that aren't given here. A pair of members is compared in the methods that have both. The methods disagree on it if two put it in opposite orders, each by more than any stated margin, and it's otherwise too close to tell if one is within that margin. Signs are counted likewise. A percentage is null where the mean size is within the margin. Agreement between methods doesn't show that they're right.", "quantities": [{"quantity": "adsorption energy, in eV", "methods_and_checks": ["Plane-wave PAW DFT, with one adsorbate in a periodic slab's cell. A learned potential proposed the poses, r²SCAN+rVV10 relaxed the best, and the other functionals took its lowest structure, which they relaxed again on metals and left as it was elsewhere, so another form may be lower in them. Each value is for the lowest structure found in which the adsorbate stays whole, counted from the clean slab and the free adsorbate, and is negative for binding. A member that reacted in every start, or in effect in its lowest structure, is missing. Reactions weren't searched for and no barrier was calculated, so a member with no remark on a lower product may be only metastable too. Members can also differ in their cell, as each one's coverage shows, and unlike surfaces in their slab's thickness and in how fully they're ended."], "members": [{"member": "SiH4", "note": "0.8 per nm²; no bond to the surface; counted from a metastable form of the clean slab; its class is unchecked against measurements", "r²SCAN+rVV10": -0.26, "rev-vdW-DF2": -0.25, "RPBE-D3": -0.22, "HSE06-D3": -0.33, "ωB97M-V": -0.32}, {"member": "SiF4", "note": "0.8 per nm²; hydrogen-bonded; counted from a metastable form of the clean slab; its class is unchecked against measurements", "r²SCAN+rVV10": -0.43, "rev-vdW-DF2": -0.32, "RPBE-D3": -0.25, "HSE06-D3": -0.39, "ωB97M-V": -0.44}, {"member": "SiCl4", "note": "0.8 per nm²; no bond to the surface; counted from a metastable form of the clean slab; its class is unchecked against measurements", "r²SCAN+rVV10": -0.36, "rev-vdW-DF2": -0.34, "RPBE-D3": -0.35, "HSE06-D3": -0.46, "ωB97M-V": -0.42}, {"member": "SiBr4", "note": "0.8 per nm²; hydrogen-bonded; counted from a metastable form of the clean slab; its class is unchecked against measurements", "r²SCAN+rVV10": -0.46, "rev-vdW-DF2": -0.44, "RPBE-D3": -0.47, "HSE06-D3": -0.62, "ωB97M-V": -0.53}, {"member": "SiI4", "note": "0.8 per nm²; hydrogen-bonded; counted from a metastable form of the clean slab; its class is unchecked against measurements", "r²SCAN+rVV10": -0.63, "rev-vdW-DF2": -0.62, "RPBE-D3": -0.63, "HSE06-D3": -0.89, "ωB97M-V": -0.72}, {"member": "SiMe4", "note": "0.8 per nm²; no bond to the surface; counted from a metastable form of the clean slab; its class is unchecked against measurements", "r²SCAN+rVV10": -0.39, "rev-vdW-DF2": -0.36, "RPBE-D3": -0.4, "HSE06-D3": -0.45, "ωB97M-V": -0.43}, {"member": "Si(OEt)4", "note": "0.8 per nm²; hydrogen-bonded; counted from a metastable form of the clean slab; its class is unchecked against measurements", "r²SCAN+rVV10": -0.97, "rev-vdW-DF2": -0.92, "RPBE-D3": -0.87, "HSE06-D3": -1.01, "ωB97M-V": -1.0}], "agreement": {"margin": 0.05, "all methods": {"on_each_member's_sign": {"agree": 7, "disagree": 0}, "on_each_pair's_order": {"agree": 16, "disagree": 1, "too_close_to_tell": 4}}, "rev-vdW-DF2 against r²SCAN+rVV10": {"on_each_member's_sign": {"agree": 7, "disagree": 0}, "on_each_pair's_order": {"agree": 17, "disagree": 0, "too_close_to_tell": 4}, "mean_difference": 0.0357, "mean_absolute_difference_as_percent_of_the_mean_size": 7.1, "mean_absolute_difference_in_changes_between_members_as_percent_of_their_mean_size": 14.2}, "RPBE-D3 against r²SCAN+rVV10": {"on_each_member's_sign": {"agree": 7, "disagree": 0}, "on_each_pair's_order": {"agree": 16, "disagree": 1, "too_close_to_tell": 4}, "mean_difference": 0.0443, "mean_absolute_difference_as_percent_of_the_mean_size": 10.0, "mean_absolute_difference_in_changes_between_members_as_percent_of_their_mean_size": 30.3}, "HSE06-D3 against r²SCAN+rVV10": {"on_each_member's_sign": {"agree": 7, "disagree": 0}, "on_each_pair's_order": {"agree": 17, "disagree": 1, "too_close_to_tell": 3}, "mean_difference": -0.0929, "mean_absolute_difference_as_percent_of_the_mean_size": 20.9, "mean_absolute_difference_in_changes_between_members_as_percent_of_their_mean_size": 43.1}, "ωB97M-V against r²SCAN+rVV10": {"on_each_member's_sign": {"agree": 7, "disagree": 0}, "on_each_pair's_order": {"agree": 17, "disagree": 0, "too_close_to_tell": 4}, "mean_difference": -0.0514, "mean_absolute_difference_as_percent_of_the_mean_size": 10.3, "mean_absolute_difference_in_changes_between_members_as_percent_of_their_mean_size": 12.4}}}]}